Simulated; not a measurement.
{"material": "Fd-3m YNi₂(100) on Fm-3m SrO(100)", "family": "metals on semiconductors and insulators", "design": {"substrate": "SrO", "film": "YNi2", "fit": 1}, "method": "One abrupt interface between two stoichiometric slabs in vacuum, at 0 K, with the film strained to the substrate. Indices are on the axes of each space group's standard setting. Each crystal was relaxed beforehand in r²SCAN+rVV10 in VASP. The learned potential PET-MAD ranked its faces and endings, and with D3 chose the arrangement, and but for magnetic metals and some other magnets set the film's thinning and inner displacements and each slab's far face, which DFT holds as they are. r²SCAN+rVV10 in our DFT code (PAW, 480 eV, dipole correction) relaxed up to 6 Å on each side of the interface, and the same atoms of each slab alone, for up to three pairs of endings. The values are those of the pair with the highest work of separation less the cost of its two cuts, which is the potential's less what the bare slabs gain in DFT. Band edges are those of the unstrained bulk crystals in HSE06, plus any spin–orbit shift from r²SCAN in VASP, lined up by the atoms' potentials in each slab's middle, and followed to the interface along any field there.", "check_against_measurements": {"summary": "The barriers were compared with published measurements on 249 pairs, whatever face was measured and with a pair's two barriers related by its measured gap, and were 0.45 eV off for electrons and 0.53 for holes (root mean square), with the largest misses on wide gaps. Their differences between two substrates under one metal beat predicting none, though for electrons only narrowly without the gaps of over 5 eV, but those between two metals on one substrate didn't: they were 0.44 eV off against 0.38, though 70% of those measured at 0.2 eV or more had the right sign. The works were compared with those of 62 pairs, mostly from liquid drops on ceramics or glass and then raised by 28% (the median by which the solid metals' calculated surface energies exceed their liquids' measured surface tensions), and were 0.76 J/m² too high on average, most of all on nitrides, SiC and diamond, and their differences were worse than predicting none (1.04 against 0.54 J/m²). The dipole is unchecked. Where two metals' barriers were calculated to differ by 0.65 eV or more, the measured difference was typically a third of that, so a ranking of metals is the calculation's, and may not hold in real contacts. The 25 electron barriers that were calculated at 0.6 eV or less, with 1.5 eV or more for holes, were 0.5 eV too low on average. About a fifth of the library was added after this comparison: most of its magnets, ordered alloys and semimetals, every crystal of over 24 atoms, and those with Pr, Nd or a noble gas. Eleven electron barriers with those metals, seven of them Cr's, were then 0.77 eV off, or 0.43 without Cr on BN, which was 2.2 eV too low. Three more were stopped unfinished.", "properties": {"electron barrier": {"bar": "missed, with an error in a change of substrate of 0.63 eV, against a bar of 0.40 and 1.31 for predicting no change", "least_change_taken_as_resolved": "0.65 eV"}, "hole barrier": {"bar": "missed, with an error in a change of substrate of 0.80 eV, against a bar of 0.40 and 1.71 for predicting no change", "least_change_taken_as_resolved": "0.8 eV"}}, "failed": {"a barrier's change between two metals on one substrate": "an error of 0.44 eV, against a bar of 0.40 and 0.38 for predicting no change", "work of separation": "an error in a change of 1.04 J/m², against a bar of 0.45 and 0.54 for predicting no change"}}, "known_limit": "Against measurements of liquid metals on crystals with a gap, this method's works of separation did worse than predicting no change. They are those of ideal, clean faces, and can be many times the measured ones, above all on diamond, SiC and nitrides. Our DFT code often warns that a k-mesh, which is shifted off Γ, lacks the crystal's symmetry. For 107 bulk crystals with that warning, the HSE06 gaps were within 0.1 eV of VASP's. Its effect on the slabs is untested.", "warnings": ["Nothing tests how far the two crystals would react in time, or whether this interface could be grown. Other faces, endings or oxygen contents can give very different values."], "caution": "Some of these results are doubtful; see the notes after them.", "substrate": {"formula": "SrO", "space_group": "Fm-3m", "lattice_lengths_A": [5.149, 5.149, 5.149], "face": "(100)", "cells_in_the_ending": 1, "outer_planes_before_relaxing": "SrO, SrO at 2.6 Å", "on_the_relaxed_bare_face": "each element's outermost atom lies at a depth of 0.0 Å for Sr and 0.1 Å for O", "hse06_gap_eV": 4.77, "r2scan_rvv10_gap_without_spin_orbit_coupling_eV": 3.75, "spin_orbit_coupling_included": true, "bare_ionisation_energy_eV": 4.81, "bare_electron_affinity_eV": 0.04}, "film": {"formula": "YNi2", "space_group": "Fd-3m", "lattice_lengths_A": [7.101, 7.101, 7.101], "face": "(100)", "cells_in_the_ending": 1, "outer_planes_before_relaxing": "Ni₂, Y at 0.9 Å, Ni₂ at 1.8 Å, Y at 2.7 Å", "on_the_relaxed_bare_face": "each element's outermost atom lies at a depth of 0.0 Å for Ni and 0.3 Å for Y", "note": "The lattice lengths are the unstrained crystal's, and the bare levels the strained film's.", "bare_work_function_eV": 3.99}, "fit": "1 cell of YNi₂(100) on 2 of SrO(100), with [01-1] along [001], in 26.5 Å² and 49 atoms; the film is strained by +2.5% and +2.5% in the plane and −2.4% along its normal", "values": {"electron_barrier_eV": 0.89, "hole_barrier_eV": 3.89, "work_of_separation_J_per_m2": 1.35, "shortest_distance_across_A": 2.09, "interface_dipole_eV": 3.07}, "standard_errors": {}, "definitions": {"electron_barrier_eV": "The substrate's conduction edge less the Fermi level.", "hole_barrier_eV": "The Fermi level less the substrate's valence edge.", "work_of_separation_J_per_m2": "The energy to part the interface into two relaxed slabs, with the film still strained.", "shortest_distance_across_A": "The shortest distance between an atom of the substrate and one of the film.", "interface_dipole_eV": "How far joining raises the film's levels against the substrate's, from where a common vacuum level puts them."}, "search": ["the learned potential PET-MAD, with D3's dispersion, relaxed 32 placings of 2 pairs of endings, and has a work of separation of 1.56 J/m² for this one", "SrO ends, before relaxing and in one cell of its face, in SrO, SrO at 2.6 Å", "YNi₂ ends, before relaxing and in one cell of its face, in Ni₂, Y at 0.9 Å, Ni₂ at 1.8 Å, Y at 2.7 Å"], "other_endings": ["in the same DFT with YNi₂ ending in Y, Ni₂ at 0.9 Å, Y at 1.8 Å, Ni₂ at 2.7 Å, which ranks 0.05 J/m² behind: electron barrier 1.11 eV, hole barrier 3.66 eV, dipole +1.83 eV and work of separation 1.27 J/m², with a bare work function of 2.97 eV for YNi₂ and Y–O nearest across (its joined cell's furthest atom, of O, moved 0.32 Å)"], "bonding": "shortest distance across 2.09 Å (Ni–O, the film's atom first); contacts within 1.17 times their covalent radii and 0.7 Å of both atoms' shortest: Ni–O 3.8 per nm² at 2.09 Å, Y–O 3.8 per nm² at 2.32 Å, Ni–Sr 3.8 per nm² at 2.68 Å", "structure": {"cell_A": [[3.641, 3.641, 0.0], [-3.641, 3.641, 0.0], [0.0, 0.0, 43.2]], "symbols": "Sr O Sr O Sr O Sr O Sr O Sr O Sr O Sr O Sr O Sr O Sr O Sr O Sr O Sr O Y Ni Ni Y Ni Ni Y Ni Ni Y Ni Ni Y Ni Ni Y Ni Ni Y Ni Ni", "substrate_atoms": 28, "positions_from_the_learned_potential_A": [[3.64, 3.64, 7.27], [-1.82, 5.46, 7.34], [1.82, 1.82, 9.82], [3.64, 3.64, 9.82], [0.0, 0.0, 12.4], [1.82, 1.82, 12.4], [1.82, 1.82, 14.98], [0.0, 0.0, 14.98], [0.0, 0.0, 17.55], [-1.82, 5.46, 17.55], [-1.81, 5.47, 20.1], [-3.62, 3.66, 20.2], [-3.58, 3.69, 22.8], [-1.78, 5.49, 22.84], [-0.0, 3.64, 7.27], [1.82, 5.46, 7.34], [-1.82, 1.82, 9.82], [-0.0, 3.64, 9.82], [0.0, 3.64, 12.4], [1.82, 5.46, 12.4], [1.82, 5.46, 14.98], [0.0, 3.64, 14.98], [0.0, 3.64, 17.55], [-1.82, 1.82, 17.55], [1.81, 5.45, 20.12], [-0.01, 3.63, 20.08], [-0.03, 3.6, 22.57], [1.72, 5.36, 22.65], [-1.45, 2.18, 35.93], [-0.56, 6.72, 34.93], [-2.35, 4.93, 34.93], [0.37, 4.0, 34.12], [-0.57, 1.3, 33.36], [-2.33, 3.07, 33.35], [-1.45, 5.83, 32.43], [-0.54, 3.09, 31.59], [1.28, 4.92, 31.58], [-3.27, 4.01, 30.73], [-0.54, 4.92, 29.86], [1.28, 3.1, 29.86], [-1.41, 2.23, 28.98], [-0.56, 6.71, 28.16], [-2.36, 4.91, 28.13], [0.45, 4.09, 27.27], [-0.56, 1.18, 26.45], [-2.46, 3.07, 26.45], [-1.62, 5.66, 25.13], [-0.46, 3.18, 25.18], [1.52, 5.16, 24.62]], "relaxed_positions_A": [[3.64, 3.64, 7.27], [-1.82, 5.46, 7.34], [1.82, 1.82, 9.82], [3.64, 3.64, 9.82], [0.0, 0.0, 12.4], [1.82, 1.82, 12.4], [1.82, 1.82, 14.98], [0.0, 0.0, 14.98], [0.0, 0.0, 17.55], [-1.82, 5.46, 17.55], [-1.81, 5.48, 20.12], [-3.62, 3.66, 20.17], [-3.59, 3.69, 22.79], [-1.78, 5.49, 22.84], [-0.0, 3.64, 7.27], [1.82, 5.46, 7.34], [-1.82, 1.82, 9.82], [-0.0, 3.64, 9.82], [0.0, 3.64, 12.4], [1.82, 5.46, 12.4], [1.82, 5.46, 14.98], [0.0, 3.64, 14.98], [0.0, 3.64, 17.55], [-1.82, 1.82, 17.55], [1.81, 5.45, 20.12], [-0.01, 3.63, 20.07], [-0.03, 3.6, 22.58], [1.72, 5.36, 22.59], [-1.46, 2.18, 35.92], [-0.56, 6.72, 34.92], [-2.36, 4.92, 34.92], [0.36, 4.0, 34.11], [-0.58, 1.3, 33.35], [-2.34, 3.06, 33.35], [-1.46, 5.82, 32.42], [-0.55, 3.09, 31.58], [1.27, 4.91, 31.58], [-3.28, 4.0, 30.72], [-0.54, 4.91, 29.86], [1.28, 3.09, 29.85], [-1.41, 2.23, 29.0], [-0.57, 6.71, 28.15], [-2.38, 4.9, 28.12], [0.45, 4.09, 27.26], [-0.56, 1.16, 26.45], [-2.48, 3.08, 26.45], [-1.61, 5.66, 25.14], [-0.49, 3.15, 25.18], [1.5, 5.14, 24.66]], "largest_force_eV_per_A": 0.013}, "notes_on_the_results": {"warnings": ["The slab of SrO carries a field, by which its levels are put 0.21 eV lower at the interface than in its middle. The values are less sure for that."]}, "run_times": ["structure search with the learned potential PET-MAD and D3 (49 atoms): 129 s on 16 vCPUs (AMD EPYC).", "r²SCAN+rVV10 potentials and edges of a bulk crystal in our DFT code (2 atoms): 6 s on 16 vCPUs (Intel Xeon).", "HSE06 band edges of a bulk crystal in our DFT code (2 atoms): 6 s on 16 vCPUs (Intel Xeon).", "r²SCAN+rVV10 relaxation of a slab in our DFT code (49 atoms): 588 s on 16 vCPUs (AMD EPYC).", "r²SCAN+rVV10 single point of a slab in our DFT code (49 atoms): 396 s on 16 vCPUs (Intel Xeon).", "r²SCAN+rVV10 relaxation of a slab in our DFT code, 3 runs (21 to 28 atoms): 22 to 144 s each on 16 vCPUs (AMD EPYC, Intel Xeon).", "r²SCAN+rVV10 single point of a slab in our DFT code, 4 runs (21 to 49 atoms): 15 to 243 s each on 16 vCPUs (AMD EPYC, Intel Xeon).", "r²SCAN+rVV10 relaxation of a slab in our DFT code (49 atoms): 373 s on 16 vCPUs (Intel Xeon)."]}